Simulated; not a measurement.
{"formula": "Fr2(NH3)H2", "space_group": "Cm", "property": "orbital make-up of the electronic states", "method": {"name": "r²SCAN, with Löwdin's projections of the states", "program": "our DFT code", "known_error": "In our tests on 61 crystals, our DFT code and VASP agreed within 0.05 eV on a centre and 1 point on a share nine times in ten, but another choice of orbitals often changes a share by 10 to 60% of itself, and typically moves a centre by 0.1 eV, or by 0.3 for an early metal's d and 0.7 for a metal's p."}, "notes": ["Our DFT code projects the states on free atoms' orbitals, made orthogonal by Löwdin's method, and our own script averages over energy, so counts and shares are approximate.", "A shell's centre is the mean energy of the middle 80% of its filled states, over all its element's atoms, and its marks are the means around their 10% and 90% points. Its count includes its share of the bonds, so a formally empty shell has one too.", "What a shell has below the lowest energy that is counted, as in the 2s bands of N, O and F, is left out, so its count can be short.", "Energies are from the valence-band top, and states are counted down to −12 eV. A shell may have gaps between its marks, so its centre is a mean and needn't be a level. Weight in a distant band can pull a mark far out, and the centre too.", "The shares of the highest filled and the lowest empty state are means over any states that are degenerate with them. Those within 0.3 eV can differ, since a flatter band nearby can outweigh that state.", "The values leave out spin–orbit coupling.", "The remaining notes are on the crystal's structure and ground state.", "Nearly all the compounds of Fr from which the hull is built are copies of like elements' compounds, so a missing competing phase is likelier than usual.", "The gap in r²SCAN is typically 20 to 30% too narrow, by our tests."], "caution": "Some of these results are doubtful; see the notes after them.", "structure": {"cell": {"a": 10.75, "b": 4.58, "c": 7.195, "beta": 96.51}, "sites": [["Fr", "2a", 0, 0, 0], ["Fr", "2a", 0.2978, 0, 0.4044], ["N", "2a", 0.5608, 0, 0.6943], ["H", "2a", 0.0119, 0, 0.449], ["H", "2a", 0.6382, 0, 0.7911], ["H", "2a", 0.7187, 0, 0.081], ["H", "4b", 0.0611, 0.3185, 0.6098]], "relaxed_in": "r²SCAN", "starting_structure": "a guess, made by putting other elements into another crystal's structure, with its cell estimated from like compounds, by learned potentials and a fit to DFT's volumes"}, "values": {"filled_shells": {"N 2p": {"electrons_per_atom": 4.4, "centre_eV": -5.55, "lower_mark_eV": -8.2, "upper_mark_eV": -2.4}, "H 1s": {"electrons_per_atom": 0.9, "centre_eV": -2.38, "lower_mark_eV": -8.0, "upper_mark_eV": -0.3}}, "shares_within_0.3_eV_of_the_valence_band_top_percent": {"H 1s": 83, "N 2p": 4, "the rest": 13}, "shares_within_0.3_eV_of_the_conduction_band_bottom_percent": {"H 1s": 12, "N 2p": 2, "the rest": 86}, "shares_of_the_highest_filled_state_percent": {"H 1s": 85, "N 2p": 6, "the rest": 9}, "shares_of_the_lowest_empty_state_percent": {"H 1s": 11, "N 2p": 4, "the rest": 86}}, "ground_state": {"method": "r²SCAN", "program": "our DFT code", "energy_above_hull_meV_per_atom": 15, "magnetic_order": "none"}, "notes_on_the_results": {"notes": ["The rest of the states lies in shells that aren't named, such as most elements' outer s, or in no orbital, as between the atoms. At the conduction-band bottom it is so large that the named shells are a poor description. Most metals' empty p shells aren't projected on, so their neighbours' counts and shares take in part of that weight."]}, "run_times": {"this_property": ["Our DFT code, r²SCAN single point with density of states (8 atoms, 144 k-points, 1,352-point k-mesh for the density of states): 30 s on 16 vCPUs (Intel Xeon)."]}}